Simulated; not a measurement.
{"formula": "LaAlS3", "space_group": "Pna2_1", "property": "a calculation that gave no result", "of": {"calculation": "a switching path"}, "method": {"name": "a switching path, for the crystal as relaxed in r²SCAN", "program": "The DFT code for the ground state"}, "notes": ["The remaining notes are on the crystal's structure and ground state.", "The gap in r²SCAN is typically 20 to 30% too narrow, by our tests."], "structure": {"cell": {"a": 10.437, "b": 21.994, "c": 6.107}, "sites": [["La", "4a", 0.0213, 0.2433, 0], ["La", "4a", 0.2, 0.558, 0.4882], ["La", "4a", 0.2451, 0.919, 0.4911], ["Al", "4a", 0.0226, 0.372, 0.5498], ["Al", "4a", 0.0267, 0.0959, 0.3813], ["Al", "4a", 0.2285, 0.2328, 0.5079], ["S", "4a", 0.0132, 0.3705, 0.19], ["S", "4a", 0.0296, 0.194, 0.5088], ["S", "4a", 0.0324, 0.1092, 0.0113], ["S", "4a", 0.0347, 0.462, 0.7171], ["S", "4a", 0.1449, 0.6749, 0.2213], ["S", "4a", 0.1677, 0.9421, 0.956], ["S", "4a", 0.1864, 0.3179, 0.7049], ["S", "4a", 0.2099, 0.0483, 0.4632], ["S", "4a", 0.2284, 0.7626, 0.6751]], "relaxed_in": "r²SCAN", "starting_structure": "a guess, made by putting other elements into another crystal's structure, and relaxing or resizing it with learned potentials"}, "ground_state": {"method": "r²SCAN", "program": "dft", "energy_above_hull_meV_per_atom": 2, "magnetic_order": "none"}, "notes_on_the_results": {"notes": ["The polarisation would be the change from a reference, a non-polar structure halfway to the reversed crystal, and each near one that DFT was given couldn't be relaxed, or changed too far as it relaxed. The search went on to far references, which take a large shear, or a shift of over 1.2 Å for some atom or 0.56 Å as a root mean square. Their paths' values are printed only for comparison, since a real crystal may well not switch by so long a route. A far one, in space group Pbcn, lies 115 meV per atom above the crystal. Its unrelaxed path's barrier is 207 meV per atom, and it carries 31.3 μC/cm². A far one, in space group P-1, lies 105 meV per atom above the crystal. Its unrelaxed path's barrier is 259 meV per atom, and it carries 3.6 μC/cm². Of six far references that were found, DFT was given only the two that a learned potential, PET-OMat, chose after relaxing each itself. No value here is the potential's."]}, "run_times": {"this_calculation": ["r²SCAN relaxation, 5 runs (60 atoms): from 14 s (8 k-points, 2 steps) to 72 s (8 k-points, 13 steps) on 16 vCPUs, summing to 3.5 min.", "r²SCAN single point, 3 runs (60 atoms, 30 k-points): 22 to 43 s each on 16 vCPUs, summing to 89 s.", "The learned potential PET-OMat, screening of polarisation-switching paths (60 atoms, 6 paths): 68 s on 4 vCPUs (AMD EPYC).", "r²SCAN single point with band energies, 4 runs (60 atoms, 8 k-points): from 26 s (bands at 19 k-points) to 54 s (bands at 40 k-points) on 16 vCPUs (AMD EPYC), summing to 2.9 min.", "r²SCAN single point with Berry-phase polarisation, 22 runs (60 atoms, 24 k-points): 23 to 51 s each on 16 vCPUs (AMD EPYC), summing to 13 min.", "Together these used 5.5 vCPU-hours."]}}